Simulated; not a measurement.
{"formula": "La3Cu4Ga7", "space_group": "C2/m", "property": "Bader charges", "method": {"name": "r²SCAN, with Bader's analysis of the density", "program": "our DFT code", "known_error": "In our tests on over 100 crystals, our DFT code's and VASP's mean charges of an element differed by 0.01 e in the median, and by about 0.3 e at most, in perchlorates, where our DFT code's match a calculation with all the electrons."}, "notes": ["Sites are numbered by element in the order of the structure's list, and are given only where an element's atoms differ by 0.05 e or more.", "A Bader charge is not an oxidation state: in a salt it's usually smaller, and in an alloy it also counts how the atoms share the space.", "Our own script averages the atoms' charges, and gives any maximum of the density on a bond between two like atoms of a non-metal or metalloid to those atoms.", "Electrons between the atoms, as in an electride, count as an atom's unless the density has a maximum there."], "structure": {"cell": {"a": 15.911, "b": 4.306, "c": 9.62, "beta": 126.44}, "sites": [["La", "2a", 0, 0, 0], ["La", "4i", 0.3099, 0, 0.3215], ["Cu", "4i", 0.342, 0, 0.6985], ["Cu", "4i", 0.4932, 0, 0.2774], ["Ga", "2c", 0, 0, 0.5], ["Ga", "4i", 0.1307, 0, 0.4019], ["Ga", "4i", 0.1389, 0, 0.8628], ["Ga", "4i", 0.3371, 0, 0.9601]], "relaxed_in": "r²SCAN", "starting_structure": "a guess, made by putting other elements into another crystal's structure, and relaxing or resizing it with learned potentials"}, "values": {"mean_charges_e": {"La": 1.42, "Cu": -0.39, "Ga": -0.38}, "charges_of_unlike_sites_e": {"Cu1": -0.49, "Cu2": -0.3, "Ga1": -0.37, "Ga2": -0.35, "Ga3": -0.36, "Ga4": -0.45}, "mean_basin_volumes_Å3": {"La": 21.6, "Cu": 16.5, "Ga": 19.2}}, "ground_state": {"method": "r²SCAN", "program": "our DFT code", "energy_above_hull_meV_per_atom": 93, "magnetic_order": "none"}, "run_times": {"this_property": ["Our DFT code, r²SCAN single point with Bader charges (14 atoms, 375 k-points): 40 s on 16 vCPUs (Intel Xeon)."]}}